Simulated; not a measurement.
{"material": "Cmc2₁ WP₂(010) on Pnna BiTaO₄(110)", "family": "metals on semiconductors and insulators", "design": {"substrate": "BiTaO4", "film": "WP2", "fit": 1}, "method": "One abrupt interface between two stoichiometric slabs in vacuum, at 0 K, with the film strained to the substrate. Indices are on the axes of each space group's standard setting. Each crystal was relaxed beforehand in r²SCAN+rVV10 in VASP. The learned potential PET-MAD ranked its faces and endings, and with D3 chose the arrangement, and but for magnetic metals and some other magnets set the film's thinning and inner displacements and each slab's far face, which DFT holds as they are. r²SCAN+rVV10 in our DFT code (PAW, 480 eV, dipole correction) relaxed up to 6 Å on each side of the interface, and the same atoms of each slab alone, for up to three pairs of endings. The values are those of the pair with the highest work of separation less the cost of its two cuts, which is the potential's less what the bare slabs gain in DFT. Band edges are those of the unstrained bulk crystals in HSE06, plus any spin–orbit shift from r²SCAN in VASP, lined up by the atoms' potentials in each slab's middle, and followed to the interface along any field there.", "check_against_measurements": {"summary": "The barriers were compared with published measurements on 249 pairs, whatever face was measured and with a pair's two barriers related by its measured gap, and were 0.45 eV off for electrons and 0.53 for holes (root mean square), with the largest misses on wide gaps. Their differences between two substrates under one metal beat predicting none, though for electrons only narrowly without the gaps of over 5 eV, but those between two metals on one substrate didn't: they were 0.44 eV off against 0.38, though 70% of those measured at 0.2 eV or more had the right sign. The works were compared with those of 62 pairs, mostly from liquid drops on ceramics or glass and then raised by 28% (the median by which the solid metals' calculated surface energies exceed their liquids' measured surface tensions), and were 0.76 J/m² too high on average, most of all on nitrides, SiC and diamond, and their differences were worse than predicting none (1.04 against 0.54 J/m²). The dipole is unchecked. Where two metals' barriers were calculated to differ by 0.65 eV or more, the measured difference was typically a third of that, so a ranking of metals is the calculation's, and may not hold in real contacts. The 25 electron barriers that were calculated at 0.6 eV or less, with 1.5 eV or more for holes, were 0.5 eV too low on average. About a fifth of the library was added after this comparison: most of its magnets, ordered alloys and semimetals, every crystal of over 24 atoms, and those with Pr, Nd or a noble gas. Eleven electron barriers with those metals, seven of them Cr's, were then 0.77 eV off, or 0.43 without Cr on BN, which was 2.2 eV too low. Three more were stopped unfinished.", "properties": {"electron barrier": {"bar": "missed, with an error in a change of substrate of 0.63 eV, against a bar of 0.40 and 1.31 for predicting no change", "least_change_taken_as_resolved": "0.65 eV"}, "hole barrier": {"bar": "missed, with an error in a change of substrate of 0.80 eV, against a bar of 0.40 and 1.71 for predicting no change", "least_change_taken_as_resolved": "0.8 eV"}}, "failed": {"a barrier's change between two metals on one substrate": "an error of 0.44 eV, against a bar of 0.40 and 0.38 for predicting no change", "work of separation": "an error in a change of 1.04 J/m², against a bar of 0.45 and 0.54 for predicting no change"}}, "known_limit": "Against measurements of liquid metals on crystals with a gap, this method's works of separation did worse than predicting no change. They are those of ideal, clean faces, and can be many times the measured ones, above all on diamond, SiC and nitrides.", "warnings": ["Nothing tests how far the two crystals would react in time, or whether this interface could be grown. Other faces, endings or oxygen contents can give very different values."], "caution": "Some of these results are doubtful; see the notes after them.", "substrate": {"formula": "BiTaO4", "space_group": "Pnna", "lattice_lengths_A": [5.634, 11.756, 4.963], "face": "(110)", "cells_in_the_ending": 1, "outer_planes_before_relaxing": "O, O at 0.6 Å, O at 0.9 Å, Ta at 1.4 Å (the cut goes through a plane of TaO₂, and leaves it partly filled, with O)", "on_the_relaxed_bare_face": "each element's outermost atom lies at a depth of 0.0 Å for O, 0.9 Å for Bi and 1.3 Å for Ta", "hse06_gap_eV": 4.21, "r2scan_rvv10_gap_without_spin_orbit_coupling_eV": 3.47, "spin_orbit_coupling_included": true, "bare_ionisation_energy_eV": 7.58, "bare_electron_affinity_eV": 3.36}, "film": {"formula": "WP2", "space_group": "Cmc2_1", "lattice_lengths_A": [3.172, 11.144, 4.972], "face": "(010)", "cells_in_the_ending": 1, "outer_planes_before_relaxing": "P, WP at 1.3 Å", "on_the_relaxed_bare_face": "each element's outermost atom lies at a depth of 0.0 Å for P and 1.3 Å for W", "note": "The lattice lengths are the unstrained crystal's, and the bare levels the strained film's.", "bare_work_function_eV": 5.02}, "fit": "4 cells of WP₂(010) on 1 of BiTaO₄(110), with [001] along [001], in 64.7 Å² and 168 atoms; the film is strained by +2.8% and −0.2% in the plane and −0.6% along its normal", "values": {"electron_barrier_eV": 0.66, "hole_barrier_eV": 3.55, "work_of_separation_J_per_m2": 1.25, "shortest_distance_across_A": 1.58, "interface_dipole_eV": 1.0}, "standard_errors": {}, "definitions": {"electron_barrier_eV": "The substrate's conduction edge less the Fermi level.", "hole_barrier_eV": "The Fermi level less the substrate's valence edge.", "work_of_separation_J_per_m2": "The energy to part the interface into two relaxed slabs, with the film still strained.", "shortest_distance_across_A": "The shortest distance between an atom of the substrate and one of the film.", "interface_dipole_eV": "How far joining raises the film's levels against the substrate's, from where a common vacuum level puts them."}, "search": ["the learned potential PET-MAD, with D3's dispersion, relaxed 64 placings of 2 pairs of endings, and has a work of separation of 1.32 J/m² for this one", "BiTaO₄ ends, before relaxing and in one cell of its face, in O, O at 0.6 Å, O at 0.9 Å, Ta at 1.4 Å (the cut goes through a plane of TaO₂, and leaves it partly filled, with O)", "WP₂ ends, before relaxing and in one cell of its face, in P, WP at 1.3 Å"], "other_endings": ["in the same DFT with BiTaO₄ ending in O, O at 0.3 Å, TaO at 1.0 Å, O at 1.2 Å (the cut goes through a plane of O₂, and leaves it partly filled, with O), which ranks 0.05 J/m² behind: electron barrier 1.04 eV, hole barrier 3.18 eV, dipole +0.02 eV and work of separation 1.41 J/m², with a bare ionisation energy of 8.17 eV for BiTaO₄ and P–O nearest across (its joined cell's furthest atom, of Bi, moved 0.83 Å; less sure, for a rearranged bare slab)"], "bonding": "shortest distance across 1.58 Å (P–O, the film's atom first); contacts within 1.17 times their covalent radii and 0.7 Å of both atoms' shortest: P–O 3.1 per nm² at 1.58–1.61 Å, W–O 1.5 per nm² at 2.08 Å, P–Bi 3.1 per nm² at 2.71–2.77 Å, W–Bi 1.5 per nm² at 3.02 Å", "structure": {"cell_A": [[4.963, 0.0, 0.0], [0.0, 13.036, 0.0], [0.0, 0.0, 51.2]], "symbols": "O O O Ta O Bi Bi O O Ta O O O O Ta O O Bi Bi O O Ta O O O O Ta O O Bi Bi O O Ta O O O O Ta O O Bi Bi O O Ta O O O O Ta O O Bi Bi O O Ta O O O O Ta O O Bi Bi O O Ta O O O O Ta O O Bi Bi O O Ta O O O O Ta O O Bi Bi O Ta O O O P W P P W P P W P P W P P W P P W P P W P P W P P W P P W P P W P P W P P W P P W P P W P P W P P W P P W P P W P P W P P W P P W P P W P P W P", "substrate_atoms": 96, "positions_from_the_learned_potential_A": [[0.33, 6.96, 6.58], [2.77, 7.68, 7.42], [2.07, 4.62, 7.28], [1.55, 6.36, 7.91], [0.63, 11.39, 8.06], [4.55, 8.73, 7.45], [1.24, 3.18, 8.52], [0.46, 7.68, 9.05], [0.18, 4.95, 9.1], [1.28, 11.92, 9.62], [2.55, 6.12, 9.65], [2.14, 0.59, 9.54], [2.87, 3.33, 9.83], [2.46, 10.62, 10.23], [3.78, 5.04, 10.55], [4.8, 12.25, 10.81], [4.73, 9.52, 10.88], [1.17, 8.03, 11.14], [3.47, 1.34, 11.05], [4.56, 6.51, 11.53], [4.95, 3.73, 11.6], [3.73, 10.77, 11.87], [2.55, 4.85, 12.16], [2.76, 12.54, 12.26], [1.99, 2.02, 12.46], [2.49, 9.66, 12.77], [1.24, 3.77, 13.03], [0.04, 10.88, 13.29], [0.44, 8.12, 13.39], [3.84, 6.7, 13.72], [1.36, 0.18, 13.72], [0.44, 5.27, 14.06], [0.04, 2.51, 14.16], [1.24, 9.62, 14.41], [2.45, 3.68, 14.72], [2.04, 11.36, 14.94], [2.92, 0.81, 15.04], [2.52, 8.5, 15.27], [3.72, 2.55, 15.57], [4.93, 9.66, 15.83], [4.52, 6.91, 15.93], [1.12, 5.48, 16.26], [3.6, 12.0, 16.26], [4.52, 4.05, 16.6], [4.93, 1.29, 16.7], [3.72, 8.41, 16.95], [2.52, 2.46, 17.26], [2.92, 10.14, 17.48], [2.04, 12.63, 17.58], [2.45, 7.28, 17.81], [1.24, 1.33, 18.11], [0.04, 8.44, 18.37], [0.44, 5.69, 18.47], [3.84, 4.26, 18.8], [1.36, 10.78, 18.8], [0.44, 2.83, 19.14], [0.04, 0.08, 19.24], [1.24, 7.19, 19.49], [2.45, 1.24, 19.8], [2.04, 8.93, 20.02], [2.92, 11.41, 20.12], [2.52, 6.06, 20.35], [3.72, 0.11, 20.65], [4.93, 7.23, 20.91], [4.52, 4.47, 21.01], [1.12, 3.04, 21.34], [3.6, 9.56, 21.34], [4.52, 1.62, 21.68], [4.93, 11.9, 21.78], [3.73, 5.97, 22.0], [2.46, 0.11, 22.34], [2.94, 7.71, 22.6], [2.31, 10.28, 22.93], [2.49, 4.92, 23.0], [1.22, 11.99, 23.17], [0.1, 6.08, 23.4], [0.4, 3.27, 23.57], [3.8, 1.7, 23.9], [1.35, 8.22, 23.89], [0.15, 0.13, 24.22], [0.05, 10.45, 24.08], [1.17, 4.75, 24.54], [2.39, 12.11, 24.91], [1.93, 6.55, 25.28], [2.77, 9.06, 25.51], [2.37, 3.67, 25.49], [3.61, 10.75, 25.25], [4.78, 4.83, 25.95], [4.53, 1.99, 26.04], [0.73, 0.02, 27.26], [3.28, 7.19, 26.8], [4.43, 11.23, 26.8], [3.79, 3.45, 26.88], [2.54, 5.16, 27.74], [2.4, 2.05, 27.72], [4.72, 3.47, 28.48], [4.43, 11.59, 44.62], [3.17, 9.96, 43.23], [1.24, 11.59, 43.27], [3.76, 11.59, 41.52], [0.67, 0.19, 41.36], [2.13, 11.59, 40.14], [4.62, 0.2, 39.03], [3.15, 11.57, 37.84], [1.26, 0.16, 37.59], [3.75, 0.15, 36.05], [0.67, 11.57, 35.79], [2.14, 0.2, 34.6], [4.62, 11.57, 33.48], [3.16, 9.96, 32.24], [1.28, 11.56, 32.06], [3.77, 11.57, 30.32], [0.69, 0.16, 30.31], [2.01, 11.48, 29.02], [4.43, 1.81, 44.62], [3.17, 0.19, 43.23], [1.24, 1.81, 43.27], [3.76, 1.82, 41.52], [0.67, 3.45, 41.36], [2.13, 1.81, 40.14], [4.62, 3.46, 39.03], [3.15, 1.8, 37.84], [1.26, 3.42, 37.59], [3.75, 3.41, 36.05], [0.67, 1.79, 35.79], [2.14, 3.46, 34.6], [4.62, 1.79, 33.5], [3.15, 0.15, 32.27], [1.28, 1.81, 32.08], [3.8, 1.75, 30.52], [0.65, 3.47, 30.33], [2.08, 1.88, 29.26], [4.43, 5.07, 44.62], [3.17, 3.45, 43.23], [1.24, 5.07, 43.27], [3.76, 5.07, 41.52], [0.67, 6.71, 41.36], [2.13, 5.07, 40.14], [4.62, 6.72, 39.03], [3.15, 5.06, 37.84], [1.26, 6.68, 37.59], [3.75, 6.67, 36.05], [0.67, 5.05, 35.79], [2.14, 6.72, 34.6], [4.61, 5.08, 33.52], [3.15, 3.44, 32.3], [1.28, 5.07, 32.13], [3.77, 5.15, 30.56], [0.68, 6.72, 30.43], [2.06, 5.13, 29.26], [4.43, 8.33, 44.62], [3.17, 6.71, 43.23], [1.24, 8.33, 43.27], [3.76, 8.33, 41.52], [0.67, 9.96, 41.36], [2.13, 8.33, 40.14], [4.62, 9.98, 39.03], [3.15, 8.31, 37.84], [1.26, 9.93, 37.59], [3.75, 9.93, 36.05], [0.67, 8.31, 35.79], [2.14, 9.97, 34.6], [4.61, 8.35, 33.51], [3.14, 6.75, 32.31], [1.27, 8.36, 32.12], [3.74, 8.32, 30.36], [0.68, 9.91, 30.35], [1.95, 8.23, 29.01]], "relaxed_positions_A": [[0.33, 6.96, 6.58], [2.77, 7.68, 7.42], [2.07, 4.62, 7.28], [1.55, 6.36, 7.91], [0.63, 11.39, 8.06], [4.55, 8.73, 7.45], [1.24, 3.18, 8.52], [0.46, 7.68, 9.05], [0.18, 4.95, 9.1], [1.28, 11.92, 9.62], [2.55, 6.12, 9.65], [2.14, 0.59, 9.54], [2.87, 3.33, 9.83], [2.46, 10.62, 10.23], [3.78, 5.04, 10.55], [4.8, 12.25, 10.81], [4.73, 9.52, 10.88], [1.17, 8.03, 11.14], [3.47, 1.34, 11.05], [4.56, 6.51, 11.53], [4.95, 3.73, 11.6], [3.73, 10.77, 11.87], [2.55, 4.85, 12.16], [2.76, 12.54, 12.26], [1.99, 2.02, 12.46], [2.49, 9.66, 12.77], [1.24, 3.77, 13.03], [0.04, 10.88, 13.29], [0.44, 8.12, 13.39], [3.84, 6.7, 13.72], [1.36, 0.18, 13.72], [0.44, 5.27, 14.06], [0.04, 2.51, 14.16], [1.24, 9.62, 14.41], [2.45, 3.68, 14.72], [2.04, 11.36, 14.94], [2.92, 0.81, 15.04], [2.52, 8.5, 15.27], [3.72, 2.55, 15.57], [4.93, 9.66, 15.83], [4.52, 6.91, 15.93], [1.12, 5.48, 16.26], [3.6, 12.0, 16.26], [4.52, 4.05, 16.6], [4.93, 1.29, 16.7], [3.72, 8.41, 16.95], [2.52, 2.46, 17.26], [2.92, 10.14, 17.48], [2.04, 12.63, 17.58], [2.45, 7.28, 17.81], [1.24, 1.33, 18.11], [0.04, 8.44, 18.37], [0.44, 5.69, 18.47], [3.84, 4.26, 18.8], [1.36, 10.78, 18.8], [0.44, 2.83, 19.14], [0.04, 0.08, 19.24], [1.24, 7.19, 19.49], [2.45, 1.24, 19.8], [2.04, 8.93, 20.02], [2.92, 11.41, 20.12], [2.52, 6.06, 20.35], [3.72, 0.11, 20.65], [4.93, 7.23, 20.91], [4.52, 4.47, 21.01], [1.12, 3.04, 21.34], [3.6, 9.56, 21.34], [4.52, 1.62, 21.68], [4.93, 11.9, 21.78], [3.74, 5.97, 22.03], [2.45, 0.1, 22.3], [2.95, 7.71, 22.6], [2.29, 10.26, 22.88], [2.48, 4.91, 22.98], [1.23, 11.99, 23.18], [0.1, 6.06, 23.41], [0.43, 3.26, 23.56], [3.83, 1.75, 23.93], [1.4, 8.22, 23.95], [0.16, 0.14, 24.2], [0.08, 10.45, 24.12], [1.2, 4.76, 24.59], [2.44, 12.1, 24.87], [1.99, 6.51, 25.29], [2.79, 9.08, 25.52], [2.41, 3.64, 25.46], [3.64, 10.77, 25.3], [4.81, 4.78, 25.96], [4.53, 1.97, 26.06], [0.74, 0.03, 27.29], [3.39, 7.15, 26.9], [4.43, 11.26, 26.85], [3.79, 3.43, 26.92], [2.55, 5.15, 27.73], [2.38, 2.1, 27.75], [4.71, 3.46, 28.51], [4.44, 11.62, 44.63], [3.18, 9.99, 43.24], [1.25, 11.62, 43.29], [3.77, 11.62, 41.54], [0.68, 0.21, 41.37], [2.14, 11.61, 40.15], [4.63, 0.23, 39.05], [3.16, 11.6, 37.86], [1.27, 0.18, 37.6], [3.76, 0.18, 36.06], [0.68, 11.6, 35.8], [2.15, 0.22, 34.62], [4.63, 11.6, 33.51], [3.15, 9.99, 32.26], [1.26, 11.58, 32.07], [3.75, 11.6, 30.4], [0.7, 0.18, 30.3], [2.05, 11.5, 29.06], [4.44, 1.84, 44.63], [3.18, 0.21, 43.24], [1.25, 1.84, 43.29], [3.77, 1.84, 41.54], [0.68, 3.47, 41.37], [2.14, 1.84, 40.15], [4.63, 3.49, 39.05], [3.16, 1.82, 37.86], [1.27, 3.44, 37.6], [3.76, 3.44, 36.06], [0.68, 1.82, 35.8], [2.15, 3.48, 34.62], [4.62, 1.83, 33.52], [3.16, 0.18, 32.29], [1.27, 1.83, 32.1], [3.81, 1.76, 30.53], [0.65, 3.5, 30.38], [2.1, 1.92, 29.3], [4.44, 5.1, 44.63], [3.18, 3.47, 43.24], [1.25, 5.1, 43.29], [3.77, 5.1, 41.54], [0.68, 6.73, 41.37], [2.14, 5.1, 40.15], [4.63, 6.75, 39.05], [3.16, 5.08, 37.86], [1.27, 6.7, 37.6], [3.76, 6.7, 36.06], [0.68, 5.08, 35.8], [2.15, 6.74, 34.62], [4.6, 5.1, 33.54], [3.15, 3.47, 32.31], [1.26, 5.11, 32.13], [3.75, 5.19, 30.54], [0.64, 6.74, 30.4], [2.04, 5.16, 29.26], [4.44, 8.36, 44.63], [3.18, 6.73, 43.24], [1.25, 8.36, 43.29], [3.77, 8.36, 41.54], [0.68, 9.99, 41.37], [2.14, 8.36, 40.15], [4.63, 10.01, 39.05], [3.16, 8.34, 37.86], [1.27, 9.96, 37.6], [3.76, 9.96, 36.06], [0.68, 8.34, 35.8], [2.15, 10.0, 34.62], [4.61, 8.36, 33.52], [3.13, 6.75, 32.31], [1.25, 8.39, 32.09], [3.68, 8.34, 30.35], [0.65, 9.94, 30.34], [1.94, 8.26, 28.99]], "largest_force_eV_per_A": 0.047}, "notes_on_the_results": {"warnings": ["BiTaO₄'s bare levels, and so the dipole, are those of its partly filled plane, and may be far from a real surface's. So may the line-up, where the crystals hardly bond.", "Alone, the slab of BiTaO₄ has rearranged, moving an atom of Bi by 1.4 Å. Its bare levels are that slab's, and the work is measured against it."]}, "run_times": ["structure search with the learned potential PET-MAD and D3 (168 atoms): 487 s on 16 vCPUs (AMD EPYC).", "r²SCAN+rVV10 potentials and edges of a bulk crystal in our DFT code (24 atoms): 6 s on 16 vCPUs (AMD EPYC).", "HSE06 band edges of a bulk crystal in our DFT code (24 atoms): 16 s on 60 vCPUs (AMD EPYC).", "r²SCAN+rVV10 relaxation of a slab in our DFT code, 5 runs (72 to 168 atoms): 97 to 1,155 s each on 16 vCPUs (Intel Xeon).", "r²SCAN+rVV10 single point of a slab in our DFT code, 2 runs (168 atoms): 310 to 345 s each on 60 vCPUs (AMD EPYC, Intel Xeon).", "r²SCAN+rVV10 single point of a slab in our DFT code, 3 runs (72 to 96 atoms): 62 to 317 s each on 16 vCPUs (Intel Xeon)."]}